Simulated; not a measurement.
{"formula": "RbNaGeO3", "space_group": "Pna2_1", "property": "band gap", "method": {"name": "HSE06, without phonons or spin–orbit coupling, but for the values that name the coupling", "program": "dft", "known_error": "In our tests on crystals other than halides to which it gave 4 to 6 eV, HSE06 missed 14 measured band gaps by 0.4 eV on average, nearly always too narrow, and 28 edges of absorption by as much, either way."}, "notes": ["Coordinates of k are in the reciprocal axes of the conventional cell."], "structure": {"cell": {"a": 7.113, "b": 10.776, "c": 4.804}, "sites": [["Rb", "4a", 0.1207, 0.2312, 0], ["Na", "4a", 0.1253, 0.9208, 0.0129], ["Ge", "4a", 0.1232, 0.5545, 0.974], ["O", "4a", 0.0811, 0.5263, 0.6051], ["O", "4a", 0.1159, 0.7116, 0.0261], ["O", "4a", 0.1684, 0.9763, 0.5391]], "relaxed_in": "r²SCAN", "starting_structure": "a guess, made by putting other elements into another crystal's structure, and relaxing or resizing it with learned potentials"}, "values": {"band_gap_eV": 5.02, "gap_type": "direct", "valence_top_at": "Γ", "conduction_bottom_at": "Γ", "least_direct_gap_eV": 5.02, "band_gap_with_spin_orbit_eV": 5.02}, "ground_state": {"method": "r²SCAN", "program": "dft", "energy_above_hull_meV_per_atom": 0, "band_gap_eV": 3.95, "magnetic_order": "none"}, "notes_on_the_results": {"notes": ["The valence bands are as high at a point near k = (0, 0.33, 0), to within 0.01 eV.", "Spin–orbit coupling doesn't change the gap in r²SCAN on this structure, and so is taken not to change HSE06's."]}, "run_times": {"this_property": ["HSE06 single point with band energies (24 atoms, 16 k-points, bands at 5 k-points): 41 s on 16 vCPUs (Intel Xeon).", "r²SCAN+SOC single point with band energies (24 atoms, 36 k-points, with a search for the band edges over many further k-points): 3.5 min on 16 vCPUs (Intel Xeon).", "Together these used 66 vCPU-minutes.", "Of these, the runs added for a study of the band edges with spin–orbit coupling (methods run: r²SCAN+SOC) used 55 vCPU-minutes.", "A calculation may also rest on runs that weren't added for it."]}}